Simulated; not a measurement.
{"formula": "NaSr3PdO6", "space_group": "R-3c", "property": "phonon spectrum", "method": {"name": "harmonic phonons by finite displacements in r²SCAN", "program": "The DFT code for the forces and phonopy 4.13 for the interpolation, with our own scripts for the force constants and sums", "known_error": "In our tests on crystals that r²SCAN makes magnetic metals, the highest optical frequency at Γ, without any longitudinal shift, was typically 4% from the measured one and at worst 19% (12 crystals), but it gave a stable ferromagnet (hcp Co) a large imaginary mode in two programs."}, "notes": ["The force constants are from frozen waves at 4 distinct wavevectors, on a superlattice that is at least 13 Å across.", "The electrons are smeared by 0.15 eV, which weakens any anomaly that comes from the Fermi surface.", "The sums over the modes are given whether or not the crystal survives to each temperature, and leave out anharmonicity, thermal expansion, the electrons' part and the spins' part.", "The k-points can move a metal's low modes far: in our tests a denser mesh raised one by half in one metal, and made a large imaginary one real in another.", "The spectrum is that of this magnetic state, and weak moments that the real metal lacks could hide an instability.", "An instability that the Fermi surface causes between the calculated wavevectors could be missed, as could a weak one to a uniform strain.", "The Debye temperature is that of a Debye spectrum with the same mean frequency, and can lie far from the usual one, which rests on the sound waves.", "The dispersion's lines are in the reciprocal axes of the conventional cell, and run from Γ up to the wave that doubles the primitive cell. A point with * is interpolated, which is least sure for the lowest branches, and can make a real mode imaginary.", "Wavevectors q are in the reciprocal axes of the conventional cell.", "The remaining notes are on the crystal's structure and ground state.", "Without a U, r²SCAN can turn an insulating oxide or halide with moments into a metal.", "r²SCAN can give a metal moments that are too large, or that the real one lacks, and can choose the wrong order."], "caution": "Some of these results are doubtful; see the notes after them.", "values": {"has_imaginary_modes": false, "highest_frequency_cm-1": 574, "optical_frequencies_at_gamma_cm-1": [112, 112, 115, 116, 120, 120, 121, 126, 126, 130, 130, 140, 165, 165, 166, 166, 173, 173, 180, 188, 188, 198, 198, 207, 214, 214, 224, 241, 241, 262, 262, 262, 288, 290, 317, 328, 328, 343, 343, 348, 348, 359, 359, 373, 377, 377, 383, 397, 397, 402, 431, 479, 479, 490, 490, 492, 502, 516, 527, 527, 531, 531, 569], "frequencies_at_zone_boundary_cm-1": {"q = (1/2, 0, 1/2)": [72, 72, 78, 78, 110, 110, 118, 118, 124, 124, 130, 130, 138, 138, 148, 148, 151, 151, 167, 167, 188, 188, 192, 192, 198, 198, 203, 203, 211, 211, 250, 250, 253, 253, 277, 277, 304, 304, 330, 330, 339, 339, 351, 351, 364, 364, 377, 377, 380, 380, 396, 396, 409, 409, 469, 469, 496, 496, 502, 502, 520, 520, 526, 526, 566, 566], "q = (0, 1/2, 1)": [84, 90, 92, 97, 103, 106, 106, 110, 120, 120, 128, 132, 139, 141, 145, 150, 155, 159, 168, 170, 178, 188, 190, 191, 199, 201, 201, 203, 211, 213, 230, 237, 255, 264, 273, 288, 301, 316, 327, 338, 339, 340, 350, 352, 360, 361, 378, 380, 380, 382, 391, 394, 398, 406, 445, 468, 478, 497, 502, 507, 516, 532, 537, 538, 556, 574], "q = (0, 0, 3/2)": [99, 99, 107, 107, 107, 107, 115, 115, 115, 115, 135, 135, 135, 135, 140, 140, 153, 153, 177, 177, 187, 187, 187, 187, 199, 199, 199, 199, 202, 202, 248, 248, 248, 248, 279, 279, 315, 315, 338, 338, 338, 338, 351, 351, 351, 351, 382, 382, 382, 382, 384, 384, 402, 402, 467, 467, 467, 467, 506, 506, 539, 539, 555, 555, 555, 555]}, "dispersion_cm-1": {"(ζ, 0, 0)": {"ζ = 0": [0, 0, 0, 112, 112, 115, 116, 120, 120, 121, 126, 126, 130, 130, 140, 165, 165, 166, 166, 173, 173, 180, 188, 188, 198, 198, 207, 214, 214, 224, 241, 241, 262, 262, 262, 288, 290, 317, 328, 328, 343, 343, 348, 348, 359, 359, 373, 377, 377, 383, 397, 397, 402, 431, 479, 479, 490, 490, 492, 502, 516, 527, 527, 531, 531, 569], "ζ = 3/4*": [83, 86, 87, 97, 107, 112, 112, 116, 121, 122, 125, 132, 133, 136, 146, 149, 152, 153, 161, 185, 186, 189, 189, 190, 195, 198, 199, 207, 208, 213, 232, 237, 260, 263, 269, 289, 304, 317, 328, 334, 340, 342, 349, 349, 355, 363, 374, 381, 382, 384, 390, 395, 397, 406, 454, 474, 476, 481, 502, 514, 515, 529, 536, 547, 556, 570], "ζ = 3/2": [84, 90, 92, 97, 103, 106, 106, 110, 120, 120, 128, 132, 139, 141, 145, 150, 155, 159, 168, 170, 178, 188, 190, 191, 199, 201, 201, 203, 211, 213, 230, 237, 255, 264, 273, 288, 301, 316, 327, 338, 339, 340, 350, 352, 360, 361, 378, 380, 380, 382, 391, 394, 398, 406, 445, 468, 478, 497, 502, 507, 516, 532, 537, 538, 556, 574]}, "(ζ, ζ, 0)": {"ζ = 0": [0, 0, 0, 112, 112, 115, 116, 120, 120, 121, 126, 126, 130, 130, 140, 165, 165, 166, 166, 173, 173, 180, 188, 188, 198, 198, 207, 214, 214, 224, 241, 241, 262, 262, 262, 288, 290, 317, 328, 328, 343, 343, 348, 348, 359, 359, 373, 377, 377, 383, 397, 397, 402, 431, 479, 479, 490, 490, 492, 502, 516, 527, 527, 531, 531, 569], "ζ = 1/3*": [69, 71, 94, 96, 104, 107, 116, 118, 122, 122, 130, 133, 135, 136, 140, 145, 156, 156, 163, 177, 186, 187, 190, 190, 197, 197, 201, 210, 210, 213, 233, 238, 257, 264, 270, 288, 304, 309, 326, 335, 336, 346, 348, 353, 361, 368, 368, 377, 385, 386, 390, 396, 399, 413, 450, 473, 480, 494, 498, 514, 516, 529, 530, 537, 552, 572], "ζ = 1/2": [84, 90, 92, 97, 103, 106, 106, 110, 120, 120, 128, 132, 139, 141, 145, 150, 155, 159, 168, 170, 178, 188, 190, 191, 199, 201, 201, 203, 211, 213, 230, 237, 255, 264, 273, 288, 301, 316, 327, 338, 339, 340, 350, 352, 360, 361, 378, 380, 380, 382, 391, 394, 398, 406, 445, 468, 478, 497, 502, 507, 516, 532, 537, 538, 556, 574]}, "(0, 0, ζ)": {"ζ = 0": [0, 0, 0, 112, 112, 115, 116, 120, 120, 121, 126, 126, 130, 130, 140, 165, 165, 166, 166, 173, 173, 180, 188, 188, 198, 198, 207, 214, 214, 224, 241, 241, 262, 262, 262, 288, 290, 317, 328, 328, 343, 343, 348, 348, 359, 359, 373, 377, 377, 383, 397, 397, 402, 431, 479, 479, 490, 490, 492, 502, 516, 527, 527, 531, 531, 569], "ζ = 3/4*": [69, 69, 98, 106, 106, 107, 108, 108, 110, 120, 120, 136, 139, 140, 140, 156, 159, 159, 172, 174, 174, 188, 191, 191, 196, 196, 200, 208, 208, 217, 240, 240, 262, 262, 268, 286, 299, 321, 331, 331, 337, 337, 353, 353, 357, 357, 378, 378, 384, 385, 389, 389, 402, 409, 469, 469, 488, 488, 498, 509, 516, 521, 521, 559, 559, 564], "ζ = 3/2": [99, 99, 107, 107, 107, 107, 115, 115, 115, 115, 135, 135, 135, 135, 140, 140, 153, 153, 177, 177, 187, 187, 187, 187, 199, 199, 199, 199, 202, 202, 248, 248, 248, 248, 279, 279, 315, 315, 338, 338, 338, 338, 351, 351, 351, 351, 382, 382, 382, 382, 384, 384, 402, 402, 467, 467, 467, 467, 506, 506, 539, 539, 555, 555, 555, 555]}}, "density_of_states": {"bin_width_cm-1": 40, "percent_of_modes": [0, 2, 10, 14, 13, 7, 6, 4, 10, 11, 3, 3, 7, 6, 2]}, "mean_frequency_cm-1": 283, "mean_frequency_by_element_cm-1": {"Na": 225, "Sr": 139, "Pd": 255, "O": 369}, "debye_temperature_of_the_mean_frequency_K": 543, "widest_gap_cm-1": 14, "branch_groups": [{"branches": 30, "range_cm-1": [0, 224], "kinetic_energy_percent": {"Sr": 59, "O": 16, "Pd": 13, "Na": 12}}, {"branches": 24, "range_cm-1": [230, 431], "kinetic_energy_percent": {"O": 85}}, {"branches": 12, "range_cm-1": [445, 574], "kinetic_energy_percent": {"O": 90}}], "zero_point_energy_meV_per_atom": 52.6, "vibrational_free_energy_meV_per_atom": {"50 K": 52, "100 K": 51, "200 K": 40, "298 K": 20, "600 K": -80, "1000 K": -269}, "vibrational_entropy_J_per_K_mol_atoms": {"50 K": 1.4, "100 K": 5.8, "200 K": 15.4, "298 K": 23.1, "600 K": 38.9, "1000 K": 51.3}, "isochoric_heat_capacity_J_per_K_mol_atoms": {"50 K": 3.5, "100 K": 9.8, "200 K": 17.6, "298 K": 20.9, "600 K": 23.8, "1000 K": 24.5}, "isochoric_specific_heat_at_298_K_J_per_g_K": 0.471, "mean_on_site_force_constant_N_per_m": {"Na": 73, "Sr": 109, "Pd": 563, "O": 142}, "rms_displacement_along_one_axis_at_298_K_Å": {"Na": 0.095, "Sr": 0.078, "Pd": 0.059, "O": 0.084}, "rms_displacement_along_one_axis_at_0_K_Å": {"Na": 0.06, "Sr": 0.039, "Pd": 0.03, "O": 0.058}, "rms_displacement_by_axis_at_298_K_Å": {"Na": {"c": 0.08, "perpendicular to c": 0.102}, "Sr": {"c": 0.079, "perpendicular to c": 0.078}, "Pd": {"c": 0.058, "perpendicular to c": 0.06}, "O": {"c": 0.081, "perpendicular to c": 0.086}}}, "structure": {"cell": {"a": 9.581, "c": 11.572}, "sites": [["Na", "6a", 0, 0, 0.25], ["Sr", "18e", 0.3613, 0, 0.25], ["Pd", "6b", 0, 0, 0], ["O", "36f", 0.0229, 0.1804, 0.3993]], "relaxed_in": "r²SCAN", "starting_structure": "a guess, made by putting other elements into another crystal's structure, and relaxing or resizing it with learned potentials"}, "ground_state": {"method": "r²SCAN", "program": "dft", "energy_above_hull_meV_per_atom": 0, "magnetic_order": "ferromagnetic"}, "notes_on_the_results": {"notes": ["The zone's boundary is listed only where a wave doubles the cell. The softest mode there has 61% of its kinetic energy on Sr, 18% on Pd and 16% on O. Sr moves furthest.", "It's calculated as a metal, without LO–TO splitting, so if the real crystal has a gap, the top of each band of modes may be too low.", "The forces are those of its calculated ferromagnetic order at 0 K.", "The remaining notes are on the crystal's structure and ground state.", "The Pd ions lie on a symmetry axis and, by a rough count from the net moment, may have their d level partly filled. Uniform strains that split it led to no clearly lower state, but no run started from a Jahn–Teller distortion that alternates from ion to ion. So r²SCAN could have missed a gap that needs such a distortion, or an order of the orbitals or charges.", "The ground state's Fermi level lies about 0.2 eV below a gap of about 2.1 eV, with 2 holes between them for every 22 atoms."]}, "run_times": {"this_property": ["r²SCAN single point, 57 runs (spin-polarised): from 25 s (22 atoms, 128 k-points) to 5.5 min (44 atoms, 64 k-points) on 16 vCPUs, summing to 2.2 h.", "phonopy, phonon spectrum and thermal properties from given force constants (22 atoms): 2 s on 4 vCPUs (AMD EPYC).", "phonopy, phonon density of states from given force constants (22 atoms): 2 s on 4 vCPUs (AMD EPYC).", "phonopy, phonon dispersion from given force constants (22 atoms): 2 s on 4 vCPUs (AMD EPYC).", "Together these used 36 vCPU-hours."]}}